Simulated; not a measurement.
{"series": "Paramagnetic vanadium on a cation's site, where that cation's formal charge and the defect's charge add to +3, with S = 1", "what_changes": "the host or the site, and with them perhaps the atom that holds the spin", "about": "These values are gathered from the members' own records, and the series may have further members that aren't given here. A pair of members is compared in the methods that have both. The methods disagree on it if two put it in opposite orders, each by more than any stated margin, and it's otherwise too close to tell if one is within that margin. Signs are counted likewise. A percentage is null where the mean size is within the margin. Agreement between methods doesn't show that they're right.", "quantities": [{"quantity": "the isotropic hyperfine coupling of ⁵¹V, in MHz", "methods_and_checks": ["These are calculated by DFT in VASP, in HSE06, a dielectric-dependent PBE0, r²SCAN and PBEsol, all at HSE06's static structure, with no spin–orbit coupling. Even in the hybrids, a small isotropic part can be off by tens of per cent or more for that reason, as each record's tests on radicals show. Each cell has one k-point. For the same spin density a coupling goes as 1/S. Against measured couplings, HSE06's median error in size was 7% for nuclei other than transition-metal guests' own, which passed our check, and 39% for those, which missed it: d³ and d⁵ ions were too small, and the d⁷ and d⁸ ions of Co, Ni and Cu too large."], "members": [{"member": "V_Al(0) in wurtzite AlN", "HSE06": -93.9, "DD-PBE0": -94.6, "PBEsol": -85.3}, {"member": "V_Al(0) in α-Al₂O₃", "HSE06": -127.0, "DD-PBE0": -133.0, "PBEsol": -116.0}, {"member": "V_Ga(0) in crystalline InGaZnO₄, with Ga and Zn ordered in rows", "HSE06": -122.0, "DD-PBE0": -123.0}, {"member": "V_Ga(0) in zinc-blende GaAs", "HSE06": -53.6, "DD-PBE0": -49.7, "PBEsol": -49.1}, {"member": "V_Ga(0) in zinc-blende GaP", "HSE06": -53.3, "DD-PBE0": -50.3, "PBEsol": -49.1}, {"member": "V_Ga(0) in β-Ga₂O₃", "note": "on site 2 of Ga's 2 kinds (6 O at a mean 2.00 Å in the crystal)", "DD-PBE0": -128.0}, {"member": "V_Ge(-1) in rutile GeO₂", "HSE06": -123.0, "DD-PBE0": -124.0, "PBEsol": -104.0}, {"member": "V_Hf(-1) in hafnon, HfSiO₄", "HSE06": -152.0, "DD-PBE0": -154.0, "PBEsol": -136.0}, {"member": "V_Hf(-1) in monoclinic HfO₂", "HSE06": -141.0, "DD-PBE0": -141.0, "PBEsol": -123.0}, {"member": "V_In(0) in bixbyite In₂O₃", "note": "on site 2 of In's 2 kinds (6 O at a mean 2.19 Å in the crystal)", "HSE06": -130.0, "DD-PBE0": -130.0, "PBEsol": -90.8}, {"member": "V_In(0) in zinc-blende InP", "HSE06": -57.8, "DD-PBE0": -54.8, "PBEsol": -53.1}, {"member": "V_La(0) in hexagonal La₂O₃", "HSE06": -124.0, "DD-PBE0": -124.0, "PBEsol": -107.0}, {"member": "V_Mg(+1) in rock-salt MgO", "HSE06": -128.0, "DD-PBE0": -135.0, "r²SCAN": -99.4, "PBEsol": -116.0}, {"member": "V_Si(-1) in orthorhombic Si₂N₂O", "DD-PBE0": -103.0, "r²SCAN": -61.0, "PBEsol": -85.9}, {"member": "V_Si(-1) in α-quartz SiO₂", "DD-PBE0": -136.0, "r²SCAN": -95.5, "PBEsol": -114.0}, {"member": "V_Si(-1) in β-Si₃N₄", "HSE06": -95.5, "DD-PBE0": -96.9, "r²SCAN": -56.8, "PBEsol": -84.0}, {"member": "V_Sn(-1) in rutile SnO₂", "HSE06": -128.0, "DD-PBE0": -129.0, "PBEsol": -81.6}, {"member": "V_Ti(-1) in anatase TiO₂", "HSE06": -134.0, "DD-PBE0": -127.0, "r²SCAN": -99.2, "PBEsol": -93.8}, {"member": "V_Ti(-1) in rutile TiO₂", "HSE06": -122.0, "DD-PBE0": -112.0, "r²SCAN": -89.2, "PBEsol": -87.9}, {"member": "V_Ti(-1) in tetragonal SrTiO₃", "note": "its own record has a further note", "HSE06": -125.0, "DD-PBE0": -118.0, "r²SCAN": -89.1, "PBEsol": -86.5}, {"member": "V_Y(0) in bixbyite Y₂O₃", "note": "on site 1 of Y's 2 kinds (6 O at a mean 2.28 Å in the crystal). In PBEsol its spin has another shape than in HSE06, and is probably another state's.", "HSE06": -138.0, "DD-PBE0": -141.0, "r²SCAN": -107.0, "PBEsol": -103.0}, {"member": "V_Zn(+1) in wurtzite ZnO", "HSE06": -114.0, "DD-PBE0": -114.0, "r²SCAN": -80.7, "PBEsol": -90.3}, {"member": "V_Zr(-1) in monoclinic ZrO₂", "note": "a small coupling of Zr is rough", "HSE06": -141.0, "DD-PBE0": -139.0, "r²SCAN": -112.0, "PBEsol": -122.0}]}, {"quantity": "the net spin in the space that is nearer to the guest than to any other atom, in electrons", "methods_and_checks": ["These are calculated by DFT in VASP, in HSE06, a dielectric-dependent PBE0, r²SCAN and PBEsol, all at HSE06's static structure, with no spin–orbit coupling. Even in the hybrids, a small isotropic part can be off by tens of per cent or more for that reason, as each record's tests on radicals show. Each cell has one k-point. For the same spin density a coupling goes as 1/S. Against measured couplings, HSE06's median error in size was 7% for nuclei other than transition-metal guests' own, which passed our check, and 39% for those, which missed it: d³ and d⁵ ions were too small, and the d⁷ and d⁸ ions of Co, Ni and Cu too large."], "members": [{"member": "V_Al(0) in wurtzite AlN", "HSE06": 1.853, "DD-PBE0": 1.848, "r²SCAN": 1.825, "PBEsol": 1.766}, {"member": "V_Al(0) in α-Al₂O₃", "HSE06": 1.832, "DD-PBE0": 1.839, "r²SCAN": 1.816, "PBEsol": 1.783}, {"member": "V_B(0) in cubic BN", "HSE06": 1.794, "DD-PBE0": 1.787, "r²SCAN": 1.765, "PBEsol": 1.722}, {"member": "V_Ga(0) in crystalline InGaZnO₄, with Ga and Zn ordered in rows", "HSE06": 1.855, "DD-PBE0": 1.853, "r²SCAN": 1.83, "PBEsol": 1.646}, {"member": "V_Ga(0) in zinc-blende GaAs", "HSE06": 2.196, "DD-PBE0": 2.114, "r²SCAN": 2.144, "PBEsol": 2.053}, {"member": "V_Ga(0) in zinc-blende GaP", "HSE06": 2.074, "DD-PBE0": 1.997, "r²SCAN": 2.003, "PBEsol": 1.908}, {"member": "V_Ga(0) in β-Ga₂O₃", "note": "on site 2 of Ga's 2 kinds (6 O at a mean 2.00 Å in the crystal)", "HSE06": 1.859, "DD-PBE0": 1.859, "r²SCAN": 1.841}, {"member": "V_Ge(-1) in rutile GeO₂", "HSE06": 1.821, "DD-PBE0": 1.819, "r²SCAN": 1.792, "PBEsol": 1.721}, {"member": "V_Hf(-1) in hafnon, HfSiO₄", "HSE06": 1.898, "DD-PBE0": 1.898, "r²SCAN": 1.89, "PBEsol": 1.863}, {"member": "V_Hf(-1) in monoclinic HfO₂", "HSE06": 1.893, "DD-PBE0": 1.888, "r²SCAN": 1.874, "PBEsol": 1.832}, {"member": "V_In(0) in bixbyite In₂O₃", "note": "on site 2 of In's 2 kinds (6 O at a mean 2.19 Å in the crystal)", "HSE06": 1.893, "DD-PBE0": 1.889, "r²SCAN": 1.867, "PBEsol": 1.601}, {"member": "V_In(0) in zinc-blende InP", "HSE06": 2.115, "DD-PBE0": 2.043, "r²SCAN": 2.057, "PBEsol": 1.965}, {"member": "V_La(0) in hexagonal La₂O₃", "HSE06": 1.863, "DD-PBE0": 1.857, "r²SCAN": 1.832, "PBEsol": 1.758}, {"member": "V_Mg(+1) in rock-salt MgO", "HSE06": 1.85, "DD-PBE0": 1.86, "r²SCAN": 1.833, "PBEsol": 1.792}, {"member": "V_Si(-1) in orthorhombic Si₂N₂O", "HSE06": 1.828, "DD-PBE0": 1.837, "r²SCAN": 1.803, "PBEsol": 1.753}, {"member": "V_Si(-1) in α-quartz SiO₂", "HSE06": 1.816, "DD-PBE0": 1.834, "r²SCAN": 1.802, "PBEsol": 1.769}, {"member": "V_Si(-1) in β-Si₃N₄", "HSE06": 1.812, "DD-PBE0": 1.81, "r²SCAN": 1.778, "PBEsol": 1.709}, {"member": "V_Sn(-1) in rutile SnO₂", "HSE06": 1.867, "DD-PBE0": 1.864, "r²SCAN": 1.841, "PBEsol": 1.539}, {"member": "V_Ti(-1) in anatase TiO₂", "HSE06": 1.801, "DD-PBE0": 1.749, "r²SCAN": 1.66, "PBEsol": 1.436}, {"member": "V_Ti(-1) in rutile TiO₂", "HSE06": 1.805, "DD-PBE0": 1.75, "r²SCAN": 1.71, "PBEsol": 1.557}, {"member": "V_Ti(-1) in tetragonal SrTiO₃", "note": "its own record has a further note", "HSE06": 1.745, "DD-PBE0": 1.686, "r²SCAN": 1.585, "PBEsol": 1.359}, {"member": "V_Y(0) in bixbyite Y₂O₃", "note": "on site 1 of Y's 2 kinds (6 O at a mean 2.28 Å in the crystal)", "HSE06": 1.903, "DD-PBE0": 1.903, "r²SCAN": 1.89, "PBEsol": 1.865}, {"member": "V_Zn(+1) in wurtzite ZnO", "HSE06": 1.848, "DD-PBE0": 1.844, "r²SCAN": 1.829, "PBEsol": 1.668}, {"member": "V_Zr(-1) in monoclinic ZrO₂", "note": "a small coupling of Zr is rough", "HSE06": 1.893, "DD-PBE0": 1.885, "r²SCAN": 1.871, "PBEsol": 1.822}], "agreement": {"margin": 0.02, "all methods": {"on_each_member's_sign": {"agree": 24, "disagree": 0}, "on_each_pair's_order": {"agree": 186, "disagree": 29, "too_close_to_tell": 61}}, "DD-PBE0 against HSE06": {"on_each_member's_sign": {"agree": 24, "disagree": 0}, "on_each_pair's_order": {"agree": 212, "disagree": 0, "too_close_to_tell": 64}, "mean_difference": -0.0167, "mean_absolute_difference_as_percent_of_the_mean_size": 1.1, "mean_absolute_difference_in_changes_between_members_as_percent_of_their_mean_size": 30.3}, "r²SCAN against HSE06": {"on_each_member's_sign": {"agree": 24, "disagree": 0}, "on_each_pair's_order": {"agree": 219, "disagree": 0, "too_close_to_tell": 57}, "mean_difference": -0.0407, "mean_absolute_difference_as_percent_of_the_mean_size": 2.2, "mean_absolute_difference_in_changes_between_members_as_percent_of_their_mean_size": 36.0}, "PBEsol against HSE06": {"on_each_member's_sign": {"agree": 23, "disagree": 0}, "on_each_pair's_order": {"agree": 170, "disagree": 28, "too_close_to_tell": 55}, "mean_difference": -0.146, "mean_absolute_difference_as_percent_of_the_mean_size": 7.8, "mean_absolute_difference_in_changes_between_members_as_percent_of_their_mean_size": 114.0}}}]}